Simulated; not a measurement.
{"property": "how strain changes a point defect's energies", "host": "monoclinic HfO2", "formula": "HfO2", "defect": "Ba on a site of Hf", "symbol": "Ba_Hf", "method": "Plane-wave PAW DFT, in a supercell of 144 sites with one k-point away from Γ, Gaussian smearing of 0.01 eV and no symmetry, at 0 K and without vibrations, dispersion or spin–orbit coupling. Each charge starts from its own lowest site, structure and spin, which a search of many sites, rebonded shapes and random moves had found in r²SCAN and HSE06, without strain and with an older build. HSE06 relaxed the atoms to 0.005 eV/Å without strain, and to 0.01 at each strain of the series. DD-r²SCAN and r²SCAN each moved the atoms again, without strain. Each method has its own lattice and elastic constants, and its cutoff's middle is 510 eV in HSE06, 570 eV in DD-r²SCAN and 570 eV in r²SCAN. DD-r²SCAN is a dielectric-dependent global hybrid on r²SCAN, whose 22.0% of exact exchange is the inverse of r²SCAN's optical permittivity. Each relaxed cell was searched for lower electronic states. A strained one starts from the unstrained structure and magnetic order, so another form may come lower under strain. Dipoles come from the stress less the perfect supercell's, averaged over the defect's own symmetry. Charged formation energies have Kumagai and Oba's correction, with r²SCAN's static permittivity and its slope in the strain. Their dipoles take the band edge's own slope, in place of the program's estimated offset.", "known_error": "Against measurements, and as a share of their mean size, HSE06 missed the volumes of 12 dopants in Si, Ge, GaAs and diamond by 20% on average, the pressure shifts of 16 levels in Si, Ge, GaAs and InP by 19%, and the traceless dipoles of 6 defects in Si and diamond by 26%, with every clear sign right. Most of those levels' shifts are largely the band's own. No other host was checked, and so no oxide or nitride.", "definitions": "Strain and stress are positive in tension. The conventional cell's a lies along x and its b in the plane of x and y, and tensors are listed as xx, yy, zz, yz, xz and xy. The elastic dipole is minus the formation energy's slope in the strain, with the atoms' chemical potentials fixed. The relaxation volume is that energy's slope in the pressure, where 1 Å³ is 6.24 meV/GPa. It's the crystal's change of volume at a fixed number of sites. An atom's listed neighbours are only its nearest, and may leave out bonds that are over about a tenth longer. A charged defect's values depend on where its electrons go, and have the Fermi level tied to the valence band's top unless they name the conduction band. Where a strain splits either edge, dipoles and slopes take its mean, while the series takes the highest valence state and the lowest conduction one. Under biaxial strain the crystal is a film on the named plane with a free face, and under uniaxial stress a bar along the named direction with free sides, both by linear elasticity. The values hold only for the printed form and its copies under the host's symmetry. Any form on an unlike site or along an unlike bond wasn't strained, though it can lie close in energy and have slopes of the other sign.", "notes": ["By the search it can also take the charge 0 and +1, at which it wasn't strained.", "At a biaxial strain of -2% in HSE06, the charge -2 may have changed its form, as an atom moved 0.68 Å.", "At a biaxial strain of -1% in HSE06, the charge -2 may have changed its form, as an atom moved 0.48 Å and its energy is 19 meV higher than the stresses account for."], "host_crystal": {"space_group": "P2_1/c", "a_b_c_Å": {"HSE06": [5.127, 5.174, 5.302], "DD-r²SCAN": [5.102, 5.164, 5.274], "r²SCAN": [5.113, 5.182, 5.295]}, "β_in_HSE06_degrees": 99.6, "volume_per_atom_Å3": {"HSE06": 11.56, "DD-r²SCAN": 11.42, "r²SCAN": 11.53}, "bulk_modulus_GPa": {"HSE06": 209, "DD-r²SCAN": 202, "r²SCAN": 195}, "elastic_constants_in_HSE06_GPa": {"C11": 358, "C12": 180, "C13": 107, "C15": 45, "C22": 421, "C23": 174, "C25": -9, "C33": 305, "C35": 2, "C44": 97, "C46": -11, "C55": 101, "C66": 141}, "band_gap_eV": {"HSE06": 5.72, "DD-r²SCAN": 6.59, "r²SCAN": 4.59}, "gap_under_pressure_meV_per_GPa": {"HSE06": 0.4, "DD-r²SCAN": 7.8, "r²SCAN": 5.4}, "dipole_to_add_per_unit_charge_for_the_conduction_band_in_HSE06_eV": [0.9, 1.7, -2.1, 0.0, -2.7, 0.0]}, "states": [{"charge": -2, "net_spin_μB": 0, "structure_in_HSE06": {"point_group_within_0.1_Å": "1", "in_words": "One Ba has 7 O at 2.34 to 2.58 Å and 1 Hf at 3.38 Å, and lies 0.19 Å from a site of Hf, which in the perfect crystal has 7 neighbours at a mean 2.15 Å. The host's other largest moves are O by 0.46 Å, O by 0.40 Å, O by 0.34 Å and O by 0.32 Å.", "nearest_atoms_Å": ["Ba 0.00 0.00 0.00", "O -2.09 -0.93 -0.46", "O -1.11 1.98 0.68", "O 0.95 -1.54 1.58", "O 1.40 -1.59 -1.38", "O -0.75 0.83 -2.27", "O 1.33 1.32 1.74", "O 1.81 1.38 -1.21", "Hf -2.43 -0.27 -2.33"]}, "Bader_charges_and_volumes_in_HSE06": "Ba +1.54 e and 19.2 Å³; the perfect host's Hf +2.77 e and 9.8 Å³; the perfect host's O -1.39 e and 12.5 Å³", "elastic_dipole_eV": {"HSE06": [35.2, 28.8, 19.4, 0.3, 4.8, -3.9], "DD-r²SCAN": [35.7, 28.8, 18.7, 0.3, 5.7, -4.0], "r²SCAN": [34.6, 27.9, 18.1, 0.2, 5.7, -3.8]}, "relaxation_volume_Å3": {"HSE06": 20.0, "DD-r²SCAN": 19.8, "r²SCAN": 20.0}, "relaxation_volume_with_the_Fermi_level_at_the_conduction_band_Å3": {"HSE06": 19.9, "DD-r²SCAN": 17.3, "r²SCAN": 18.3}, "slopes_of_the_formation_energy": {"meV_per_%_of_biaxial_strain": {"(0 0 1)": {"HSE06": -446, "DD-r²SCAN": -450, "r²SCAN": -435}}, "meV_per_%_of_strain_under_uniaxial_stress": {"[1 0 0]": {"HSE06": -194, "DD-r²SCAN": -199, "r²SCAN": -191}}}}], "agreement_of_the_methods": "Each of the defect's volumes and slopes has 3 methods. Of the 4 that aren't close to zero, they agree on every sign, and their range is a median 4% of the largest size.", "series_in_HSE06": {"hydrostatic_pressure": {"volume_change_%": [-1.5, 0.0, 1.5], "pressure_GPa": [3.05, 0.0, -3.16], "band_gap_eV": [5.732, 5.718, 5.723], "charge_-2": {"change_in_formation_energy_meV": [379, 0, -405], "mean_distance_from_Ba_to_its_7_nearest_O_Å": [2.464, 2.472, 2.484]}}, "biaxial_strain_on_(0 0 1)": {"strain_%": [-2.0, -1.0, 0.0, 1.0, 2.0], "stress_GPa": [-8.91, -4.41, 0.0, 4.24, 8.28], "volume_change_per_unit_strain": 1.08, "band_gap_eV": [5.882, 5.782, 5.718, 5.67, 5.63], "rise_of_the_valence_top_beyond_its_mean_slope_meV": [-37, -8, 0, -7, -28], "charge_-2": {"change_in_formation_energy_meV": [851, 452, 0, -435, -850], "mean_distance_from_Ba_to_its_7_nearest_O_Å": [2.467, 2.467, 2.472, 2.484, 2.495]}}, "uniaxial_stress_along_[1 0 0]": {"strain_%": [-1.0, 0.0, 1.0], "stress_GPa": [-2.48, 0.0, 2.59], "volume_change_per_unit_strain": 0.49, "band_gap_eV": [5.737, 5.718, 5.7], "charge_-2": {"change_in_formation_energy_meV": [188, 0, -203], "mean_distance_from_Ba_to_its_7_nearest_O_Å": [2.47, 2.472, 2.475]}}}, "run_times": ["HSE06 relaxation and search for lower states of the perfect supercell, in the DFT code (144 atoms): 42 s on one H200.", "HSE06 relaxation and search for lower states, in the DFT code (144 atoms): 39 s on one H200.", "HSE06 relaxations and searches for lower states under strain of the perfect supercell, in the DFT code, 2 runs (144 atoms): 76 to 92 s each on one H200.", "HSE06 relaxations and searches for lower states under strain of the perfect supercell, in the DFT code (144 atoms): 138 s on one H100.", "HSE06 relaxations and searches for lower states under strain, in the DFT code (144 atoms): 266 s on one H200.", "DD-r²SCAN relaxation and search for lower states of the perfect supercell, in the DFT code (144 atoms): 56 s on one H200.", "DD-r²SCAN relaxation and search for lower states, in the DFT code (144 atoms): 55 s on one H200.", "r²SCAN relaxation and search for lower states of the perfect supercell, in the DFT code (144 atoms): 178 s on 16 vCPUs (AMD EPYC).", "r²SCAN relaxation and search for lower states, in the DFT code (144 atoms): 181 s on 16 vCPUs (AMD EPYC)."]}